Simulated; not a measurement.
{"title": "Diffusion of Ir through Ti₂AlN, as an interstitial", "series": ["Guests in Ti₂AlN, between the sites", "Ir in conducting nitrides, between the sites"], "method": "Plane-wave PAW DFT in our DFT code, in a neutral periodic cell of the ideal crystal, of fixed size, at 0 K, with no zero-point energy or spin–orbit coupling. The learned potential PET-OMat-S 1.0 proposed starting structures, and gives none of the values. r²SCAN relaxed them with quicker settings: a 2×2×2 k-mesh, a smearing of 0.2 eV, coarser grids, larger cores for a host's late metals, and plane waves that fade out around 390 eV. r²SCAN's energies are single points at those structures, on a 6×6×5 mesh (interpolated from a coarser one) with that cutoff at 570 eV and a search for lower electronic and magnetic states, and are extrapolated from a smearing of 0.1 eV to none. PBEsol, RPBE and optB86b-vdW gave single points on the coarse mesh, with spin only where r²SCAN has moments and with those structures stretched to each one's own lattice, and take r²SCAN's correction for the mesh.", "search": "The potential found 20 forms and tried 58 paths between them. r²SCAN then made 12 relaxations, screened the saddles that could matter by single points, and made 7 climbing-image elastic bands, from bent starts. No saddle's vibrations were calculated. The search lets the guest push out a host atom that stays near, but adds no other defect to the ideal crystal. This is diffusion through the perfect lattice, while in a real film grain boundaries are often much faster.", "definitions": "The migration barrier is the highest saddle of the lowest path found on which the guest can travel without end, over the defect's lowest form. The highest saddle over the guest's own element is the solution energy plus the barrier. The guest comes from face-centred cubic Ir. A relaxation volume is by how much the defect would swell the crystal at a fixed shape (which the bulk modulus also assumes), and directions are on the conventional cell's three axes.", "known_errors": "Interstitials' barriers in compounds haven't been checked against measurements. In tests, a final mesh 1.6 times as dense moved 9 barriers by 0.01 eV on average (0.4% of their size, and 0.03 eV at most), and 21 vacancies' formation energies by 0.03 eV on average (1.4% of their size, and 0.13 eV at most). Cells of twice the size moved 14 barriers by 0.09 eV on average (3.0% of their size, and 0.39 eV at most), and 12 vacancies' formation energies by 0.07 eV on average (2.3% of their size, and 0.29 eV at most). VASP in our DFT code's place moved 7 barriers by 0.01 eV on average (0.3% of their size, and 0.02 eV at most), and 4 vacancies' formation energies by 0.01 eV on average (0.3% of their size, and 0.02 eV at most). The search can miss a lower path or form. Of 53 routes that a test searched again, twice as hard and with other potentials, 4 ended with a saddle or a resting form over 0.1 eV lower, and 2 with one that much higher, by up to 23% of the barrier. ", "host": {"name": "Ti₂AlN", "structure": "layered MAX phase", "space_group": "P6_3/mmc (194)", "r²SCAN lattice constants, Å": [2.977, 2.977, 13.621], "r²SCAN bulk modulus, GPa": 167, "supercell": "128 sites, at least 11.91 Å from their images", "formation energy, eV per atom": {"r²SCAN": -1.3, "PBEsol": -1.29, "RPBE": -1.07, "optB86b-vdW": -1.28}, "r²SCAN mean Bader charges, e": {"Ti": 1.36, "Al": -0.84, "N": -1.88}}, "values": {"migration barrier, eV": {"r²SCAN": 0.34, "PBEsol": 0.31, "RPBE": 0.28, "optB86b-vdW": 0.31}, "solution energy, eV": {"r²SCAN": 0.62, "PBEsol": 0.96, "RPBE": 0.75, "optB86b-vdW": 0.8}, "highest saddle over the guest's own element, eV": {"r²SCAN": 0.95, "PBEsol": 1.27, "RPBE": 1.04, "optB86b-vdW": 1.11}, "directions": "That barrier is for travel within the (0 0 1) plane or any equivalent.", "migration barrier in all three dimensions (an upper bound), eV": {"r²SCAN": 9.35, "PBEsol": 9.06, "RPBE": 8.56, "optB86b-vdW": 8.95}, "agreement": "r²SCAN, PBEsol, RPBE and optB86b-vdW put the migration barrier from 0.28 to 0.34 eV, a spread of 18% of r²SCAN's value."}, "rates": {"about": "Each is log₁₀ of a rate in s⁻¹, as ν exp(−E/kT) with that functional's energy. ν is 2.2 THz, the frequency in a sine-shaped well of the limiting hop's r²SCAN height, length and mass. That leaves out the entropy and the number of equivalent hops, which can add two or more decades, and an error of 0.1 eV is 0.75 decades at 400 °C. Where the barrier is under a few kT, this law doesn't hold.", "one interstitial's passages over the highest saddle": {"100 °C": {"r²SCAN": 7.8, "PBEsol": 8.2, "RPBE": 8.5, "optB86b-vdW": 8.1}, "400 °C": {"r²SCAN": 9.8, "PBEsol": 10.0, "RPBE": 10.2, "optB86b-vdW": 10.0}, "800 °C": {"r²SCAN": 10.8, "PBEsol": 10.9, "RPBE": 11.0, "optB86b-vdW": 10.9}}}, "the lowest form, in r²SCAN": {"form": "The guest lies off the sites, 0.98 Å from the nearest. Empty or shared site: Al (1.0 Å from the guest). An atom of Al lies off the sites, 2.28 Å from the guest.", "guest's nearest atoms' distances, Å": {"Al": [2.28, 2.37, 2.51, 2.73], "Ti": [2.58, 2.58, 2.86, 2.86]}, "guest's moment, μB": 0.0, "relaxation volume, Å³": 12.4, "atoms around the guest (x y z from it, Å)": "Al 1.53 -1.69 0.00; Al -1.43 1.90 0.00; Al 1.84 1.71 0.00; Ti -1.25 -0.05 2.26; Ti -1.25 -0.05 -2.26; Al -2.57 -0.93 0.00; Ti 1.78 -0.07 -2.24; Ti 1.78 -0.07 2.24; Ti 0.25 2.46 -2.20; Ti 0.25 2.46 2.21; Ti 0.27 -2.67 2.20; Ti 0.27 -2.67 -2.20"}, "the highest saddle, in r²SCAN": {"on a hop in which": "the guest moves 1.37 Å", "guest's nearest atoms' distances, Å": {"Al": [2.27, 2.49, 2.49, 2.93, 2.94], "Ti": [2.52, 2.53]}, "guest's moment, μB": 0.0, "relaxation volume, Å³": 13.5, "atoms around the guest (x y z from it, Å)": "Al 1.96 -1.15 0.00; Al -0.95 2.30 0.00; Al -2.47 -0.33 0.00; Ti -0.94 0.54 2.28; Ti -0.94 0.54 -2.28; Al -0.87 -2.80 0.00; Al 1.99 2.16 0.00; Ti 2.09 0.50 2.23; Ti 0.61 -2.06 2.24; Ti 2.09 0.50 -2.24; Ti 0.61 -2.06 -2.24"}, "path": {"about": "Energies here are r²SCAN's with the quicker settings, over form A, which is the lowest with the final ones. These hops can be repeated without end, and each round advances the guest by 2.58 Å along [2 1 0] on average.", "forms": {"A": {"energy, eV": 0.0, "form": "The guest lies off the sites, 0.98 Å from the nearest. Empty or shared site: Al (1.0 Å from the guest). An atom of Al lies off the sites, 2.28 Å from the guest."}}, "hops": [{"from": "A", "to": "A", "in which": "the guest moves 1.37 Å", "top, eV": 0.35}, {"from": "A", "to": "A", "in which": "an atom of Al moves 1.47 Å, the guest moves 1.42 Å and an atom of Al moves 1.41 Å", "top, eV": 0.33}]}, "run_times": ["r²SCAN relaxation of the perfect supercell, in our DFT code (128 atoms): 70 s on 16 vCPUs (AMD EPYC).", "r²SCAN single points at the full cutoff, on the fine mesh with a search for lower electronic states, and on the coarse mesh, in our DFT code, 5 runs (128 to 129 atoms): 40 to 46 s each on one H100.", "single points in PBEsol, RPBE, optB86b-vdW, in our DFT code, 2 runs (128 to 129 atoms): 14 to 29 s each on one H100.", "relaxations of a reference crystal or molecule in each functional, in our DFT code, 10 runs (1 to 8 atoms): 6 to 54 s each on 8 vCPUs (AMD EPYC).", "a search for forms and paths with the learned potential PET-OMat-S 1.0, which only proposes structures (129 atoms): 1,314 s on 8 vCPUs (AMD EPYC).", "a stretch of the search for the lowest path, which is many r²SCAN relaxations and elastic bands, in our DFT code (129 atoms): 311 s on one H100."]}